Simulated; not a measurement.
{"reaction": "SiHCl3 + SiCl3 → SiHCl2 + SiCl4", "what": "Abstraction in the gas: SiCl3 takes Cl from Si.", "about": "One reaction of two uncharged molecules in the gas. The first is a precursor for atomic layer or chemical vapour deposition, a fragment of one or the product of its earlier exchanges, and the other a co-reactant, etchant, by-product or radical that it may meet. Such reactions run where doses overlap, and are only analogues of those on a surface. The reaction was listed by rule, so the same pair may react faster in another way, and its molecules may never have been made. Each is taken as a monomer, though some, such as BH3 and many of Al's, dimerise. Formulas show which atoms are joined, and no multiple bonds.", "method": {"program": "PySCF 2.15.1, in Gaussian basis sets with density fitting. Elements beyond Kr have scalar-relativistic core potentials, and lighter ones no relativity.", "search": "The learned potential OrbMol-v2 searched each molecule's shapes, conformers and spins. It sought the path from random guesses with the bonds half made, and by drawing the free molecules together, and followed each saddle down on both sides. Isomers of one complex are taken to interconvert freely.", "structures": "The lowest few forms of each molecule and the lowest path's saddles were relaxed in ωB97X-D3(BJ), in def2-TZVP with def2-SVP on C and H. So were that path's intermediates, and the reactants' complex and the deepest one where the potential binds them by over 34 kJ/mol, in one whole spin. That functional also gave the harmonic vibrations (by finite differences), the dipoles, the Mayer bond orders and the Hirshfeld charges, whose free atoms are spherical, spin-restricted Hartree–Fock ones.", "energies": "Single points on those structures in def2-TZVPD, with no counterpoise correction. ωB97M-V is the main method, and each molecule has the spin that is lowest in it. Open shells are unrestricted, and so is a singlet saddle, pair's complex or molecule with a partly filled d shell, where ωB97X-D3(BJ) finds that lower. Those states were tested for stability only in that functional, from which the others start. The d⁰ molecules of Cr, Ru and Os were tested too, unless a doubt says otherwise, but are taken as open shells only where all four functionals prefer that by 8 kJ/mol or more, since exact exchange favours it. Other singlet molecules are restricted and untested. r²SCAN has no exact exchange, and usually puts barriers too low. Spin–orbit coupling is left out, but for the levels of free O, OH and halogen atoms, which are from separate first-order PBE0 runs in our DFT code.", "CCSD(T)": "On restricted Hartree–Fock orbitals with a frozen core, in def2-TZVPP, plus MP2's change on going to def2-QZVPP. It isn't extrapolated to a complete basis. Transition metals' outer s and p shells, and the d shells of Ga to Br and In to I, are correlated in these valence bases with no counterpoise correction, which overbinds their saddles and complexes (by up to 26 kJ/mol, or 39%, in a few tests in MP2).", "thermal_terms": "Ideal gases at 1 bar, of rigid rotors with unscaled harmonic vibrations, each in one conformer. The entropy of modes under about 100 cm⁻¹ is damped by Grimme's formula. All the methods share these terms.", "rates": "Transition-state theory from the free reactants over each saddle, with Eckart's tunnelling. That is in series with their meeting, as hard spheres 5 Å across, and with the products' parting, by detailed balance with such a meeting (or for a single product, with its falling apart at kT/h). They're forward rates, in the limit of high pressure, with any complex in a steady state. An error of 10 kJ/mol changes one eightfold at 300 °C. The shared entropies' error can be tenfold too, and isn't in the spread."}, "known_errors": ["Against measurements on small molecules, ωB97M-V missed three of our five marks. Its reaction enthalpies are off by 7 kJ/mol on average (8%) in 27 cases with no transition metal, which passed, and by 20 (24%) in 14 with one, which missed. Its 16 rates of abstraction are off threefold on average, which passed. Its 12 other rates are off twentyfold, and their changes between like cases by 106%, which missed. The worst are its only two of transition metals: Ti(NMe2)4 with NH3 is ten million times too slow, for no known reason, and Fe(CO)4 with H2, which changes spin, 20,000 times too fast. Its 20 activation energies are off by 7 kJ/mol (42%), which missed. In that order CCSD(T), which lacks that Ti case, is off by 6%, 16%, elevenfold, eightfold and 21%. Four more cases have no calculated rate. Nearly all the rates are of silanes and germanes, and none is of Mo, W, Ru, Rh or Ir, nor of an exchange between centres, a silylation, an addition to an oxo or a transfer of O.", "In 47 random cases with a rate, most of them small, a separate search from other random starts gave one over ten times higher in 1 (2%), by 300,000 times, and over ten times lower in 2.", "DFT refines only the potential's lowest saddle for a stage, unless that fails. "], "molecules": {"SiHCl3": {"spin": "singlet", "reacting_bonds": ["Si–Cl 2.03 Å, order 1.22"], "charges_e": ["Si +0.35"], "dipole_D": 0.83, "symmetry_number": 3}, "SiCl3": {"spin": "doublet", "dipole_D": 0.59, "symmetry_number": 3}, "SiHCl2": {"spin": "doublet", "dipole_D": 1.08, "symmetry_number": 1}, "SiCl4": {"spin": "singlet", "reacting_bonds": ["Si–Cl 2.02 Å, order 1.25"], "charges_e": ["Si +0.34"], "dipole_D": 0.01, "symmetry_number": 12}}, "reaction_enthalpy_at_298_K_kJ_mol": {"ωB97M-V": 4.3, "PW6B95-D3(BJ)": 6.5, "PBE0-D3(BJ)": 5.7, "r²SCAN-D4": 6.6, "CCSD(T)": 4.7, "range": "2.3 kJ/mol, of values near zero", "signs": "agree"}, "of_which_zero_point_kJ_mol": -2.0, "reaction_entropy_at_298_K_J_mol_K": -6.0, "ωB97M-V_reaction_free_energy_at_1_bar_kJ_mol": {"100 °C": 6.6, "200 °C": 7.2, "300 °C": 7.8, "400 °C": 8.3}, "paths": [{"whole_spin": "doublet", "tries": 216, "path": "The lowest found. A lower one may exist.", "stages": [{"saddle_between": "the reactants' complex and the products' complex, by descents in DFT", "imaginary_mode_cm-1": "432i", "enthalpy_over_the_free_reactants_at_298_K_kJ_mol": {"ωB97M-V": 75.1, "PW6B95-D3(BJ)": 64.7, "PBE0-D3(BJ)": 58.5, "r²SCAN-D4": 55.3, "CCSD(T)": 80.8, "range": "25.5 kJ/mol, 38% of their mean size", "signs": "agree"}, "of_which_zero_point_kJ_mol": -2.5, "entropy_at_298_K_J_mol_K": -140.9, "parting": ["Si–Cl 2.35 Å, order 0.66"], "forming": ["Si–Cl 2.30 Å, order 0.74"], "other_bonds_between_the_two": ["Si–Si 4.65 Å, order 0.13"], "charge_on_the_first_reactants_atoms_e": -0.02, "spin_on_them": 0.57, "structure_Å": "Cl 0.00 0.00 0.00; Si 2.06 0.98 -0.55; H 2.40 0.65 -1.95; Cl 1.91 3.00 -0.35; Cl 3.50 0.25 0.68; Cl -2.81 -1.73 -1.26; Si -2.03 -0.99 0.46; Cl -3.29 0.40 1.24; Cl -1.76 -2.49 1.80"}]}], "rates": {"°C": [100, 200, 300, 400], "log10_rate_constant_cm3_per_molecule_and_s": {"ωB97M-V": [-24.4, -22.2, -20.8, -19.7], "PW6B95-D3(BJ)": [-23.0, -21.1, -19.8, -18.9], "PBE0-D3(BJ)": [-22.1, -20.4, -19.3, -18.4], "r²SCAN-D4": [-21.7, -20.0, -19.0, -18.2], "CCSD(T)": [-25.2, -22.9, -21.3, -20.2], "range": [3.5, 2.9, 2.3, 2.0]}, "ωB97M-V_log10_chance_per_collision": [-14.9, -12.7, -11.3, -10.3], "ωB97M-V_limited_at_300_°C_by": "a saddle", "ωB97M-V_tunnelling_factor_at_the_highest_saddle": [1.1, 1.1, 1.1, 1.0]}, "run_times": ["search over shapes, conformers and spins, with the learned potential OrbMol-v2, 4 runs (4 to 5 atoms): 10 to 15 s each on 4 vCPUs (AMD EPYC, Intel Xeon).", "ωB97X-D3(BJ) relaxations and vibrations, and single points in four functionals, in PySCF, 2 runs (5 atoms): 83 to 105 s each on 8 vCPUs (AMD EPYC, Intel Xeon).", "ωB97X-D3(BJ) relaxations and vibrations, and single points in four functionals, in PySCF, 2 runs (4 atoms): 81 to 217 s each on 4 vCPUs (AMD EPYC).", "search for a reaction's path, with the learned potential OrbMol-v2, 2 runs (9 atoms): 94 to 291 s each on 16 vCPUs (AMD EPYC, Intel Xeon).", "ωB97X-D3(BJ) saddle search and vibrations, and single points in four functionals, in PySCF (9 atoms): 5,016 s on 16 vCPUs (AMD EPYC).", "CCSD(T) in a triple-zeta basis, and MP2 in that and a quadruple-zeta one, in PySCF (9 atoms): 7,909 s on 32 vCPUs (AMD EPYC).", "CCSD(T) in a triple-zeta basis, and MP2 in that and a quadruple-zeta one, in PySCF, 2 runs (4 to 5 atoms): 118 to 143 s each on 4 vCPUs (AMD EPYC).", "CCSD(T) in a triple-zeta basis, and MP2 in that and a quadruple-zeta one, in PySCF, 2 runs (4 to 5 atoms): 164 to 302 s each on 8 vCPUs (AMD EPYC)."]}